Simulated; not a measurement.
{"material": "P4₂/mnm MgTa₂O₆(101) on Fm-3m K₂SnCl₆(100)", "family": "junctions of semiconductors and insulators", "design": {"substrate": "K2SnCl6", "film": "MgTa2O6", "fit": 1}, "method": "One abrupt interface between two stoichiometric slabs in vacuum, at 0 K, with the film strained to the substrate. Indices are on the axes of each space group's standard setting. Each crystal was relaxed beforehand in r²SCAN+rVV10 in VASP. The learned potential PET-MAD ranked its faces and endings, and with D3 chose the arrangement, and but for magnetic metals and some other magnets set the film's thinning and inner displacements and each slab's far face, which DFT holds as they are. r²SCAN+rVV10 in our DFT code (PAW, 480 eV, dipole correction) relaxed up to 6 Å on each side of the interface, and the same atoms of each slab alone, for up to three pairs of endings. The values are those of the pair with the highest work of separation less the cost of its two cuts, which is the potential's less what the bare slabs gain in DFT. Band edges are those of the unstrained bulk crystals in HSE06, plus any spin–orbit shift from r²SCAN in VASP, lined up by the atoms' potentials in each slab's middle, and followed to the interface along any field there.", "check_against_measurements": {"summary": "The valence offsets were compared with published measurements on 103 pairs, whatever face was measured, and the conduction offsets on 40, many of them derived from measured gaps. They were 0.91 and 0.93 eV off (root mean square). Half of the valence offsets were within 0.38 eV, but 19 missed by over 1 eV, and the worst by 3.9 eV. Sorted afterwards, those with a face that is said to be made neutral by a partly filled plane, or with a warning of a field, did no better than predicting no change, and those with a gap of over 6 eV were about 1.2 eV off. The work and the dipole are unchecked. About a fifth of the library was added after this comparison: most of its magnets, ordered alloys and semimetals, every crystal of over 24 atoms, and those with Pr, Nd or a noble gas.", "properties": {"valence offset": {"bar": "missed, with a mean error in a change of 0.92 eV, against a bar of 0.35 and 1.76 for predicting no change", "least_change_taken_as_resolved": "0.95 eV"}, "conduction offset": {"bar": "missed, with a mean error in a change of 0.70 eV, against a bar of 0.35 and 1.42 for predicting no change", "least_change_taken_as_resolved": "0.95 eV"}}}, "known_limit": "Our DFT code often warns that a k-mesh, which is shifted off Γ, lacks the crystal's symmetry. For 107 bulk crystals with that warning, the HSE06 gaps were within 0.1 eV of VASP's. Its effect on the slabs is untested.", "warnings": ["Nothing tests how far the two crystals would react in time, or whether this interface could be grown. Other faces, endings or oxygen contents can give very different values."], "caution": "Some of these results are doubtful; see the notes after them.", "substrate": {"formula": "K2SnCl6", "space_group": "Fm-3m", "lattice_lengths_A": [9.881, 9.881, 9.881], "face": "(100)", "cells_in_the_ending": 1, "outer_planes_before_relaxing": "KCl, SnCl₄ at 2.5 Å (the cut goes through a plane of K₂Cl₂, and leaves it partly filled, with KCl)", "on_the_relaxed_bare_face": "each element's outermost atom lies at a depth of 0.0 Å for Cl, 0.6 Å for K and 2.5 Å for Sn", "hse06_gap_eV": 3.7, "r2scan_rvv10_gap_without_spin_orbit_coupling_eV": 2.86, "spin_orbit_coupling_included": true, "bare_ionisation_energy_eV": 6.93, "bare_electron_affinity_eV": 3.23}, "film": {"formula": "MgTa2O6", "space_group": "P4_2/mnm", "lattice_lengths_A": [4.706, 4.706, 9.176], "face": "(101)", "cells_in_the_ending": 1, "outer_planes_before_relaxing": "MgO₂, Ta₂O₄ at 1.5 Å, Ta₂O₄ at 2.9 Å (the cut goes through a plane of Mg₂O₄, and leaves it partly filled, with MgO₂)", "on_the_relaxed_bare_face": "each element's outermost atom lies at a depth of 0.0 Å for O, 0.5 Å for Mg and 1.6 Å for Ta", "note": "The lattice lengths are the unstrained crystal's, and the bare levels the strained film's.", "hse06_gap_eV": 4.44, "r2scan_rvv10_gap_without_spin_orbit_coupling_eV": 3.41, "spin_orbit_coupling_included": true, "bare_ionisation_energy_eV": 8.02, "bare_electron_affinity_eV": 3.58}, "fit": "2 cells of MgTa₂O₆(101) on 2 of K₂SnCl₆(100), with [10-1] along [001], in 97.6 Å² and 252 atoms; the film is strained by +5.0% and −4.2% in the plane and −0.5% along its normal", "values": {"valence_offset_eV": -0.52, "conduction_offset_eV": 0.23, "work_of_separation_J_per_m2": 0.27, "shortest_distance_across_A": 2.44, "interface_dipole_eV": 0.57, "alignment": "straddling (type I), with the lower conduction edge in K₂SnCl₆ and the higher valence edge in K₂SnCl₆"}, "standard_errors": {}, "definitions": {"valence_offset_eV": "The film's valence edge less the substrate's.", "conduction_offset_eV": "The film's conduction edge less the substrate's.", "work_of_separation_J_per_m2": "The energy to part the interface into two relaxed slabs, with the film still strained.", "shortest_distance_across_A": "The shortest distance between an atom of the substrate and one of the film.", "interface_dipole_eV": "How far joining raises the film's levels against the substrate's, from where a common vacuum level puts them."}, "search": ["the learned potential PET-MAD, with D3's dispersion, relaxed 32 placings, and has a work of separation of 0.28 J/m² for this one", "K₂SnCl₆ ends, before relaxing and in one cell of its face, in KCl, SnCl₄ at 2.5 Å (the cut goes through a plane of K₂Cl₂, and leaves it partly filled, with KCl)", "MgTa₂O₆ ends, before relaxing and in one cell of its face, in MgO₂, Ta₂O₄ at 1.5 Å, Ta₂O₄ at 2.9 Å (the cut goes through a plane of Mg₂O₄, and leaves it partly filled, with MgO₂)"], "other_endings": [], "bonding": "shortest distance across 2.44 Å (Mg–Cl, the film's atom first); contacts within 1.17 times their covalent radii and 0.7 Å of both atoms' shortest: Mg–Cl 1.0 per nm² at 2.44 Å, O–K 3.1 per nm² at 2.78–3.11 Å", "structure": {"cell_A": [[6.987, 6.987, 0.0], [-6.987, 6.987, 0.0], [0.0, 0.0, 56.0]], "symbols": "K Cl Sn Cl Cl Cl Cl Cl K K Cl Sn Cl Cl Cl Cl Cl K K Cl Sn Cl Cl Cl Cl Cl K K Cl Sn Cl Cl Cl Cl Cl K K Cl Sn Cl Cl Cl Cl Cl K K Cl Sn Cl Cl Cl Cl Cl K K Cl Sn Cl Cl Cl Cl Cl K K Cl Sn Cl Cl Cl Cl Cl K O Mg O O O Ta Ta O O O O Ta Ta O O O O Mg Mg O O O O Ta Ta O O O O Ta Ta O O O O Mg Mg O O O O Ta Ta O O O O Ta Ta O O O O Mg Mg O O O O Ta Ta O O O O Ta Ta O O O O Mg Mg O O O O Ta Ta O O O O Ta Ta O O O Mg O O Mg O O O Ta Ta O O O O Ta Ta O O O O Mg Mg O O O O Ta Ta O O O O Ta Ta O O O O Mg Mg O O O O Ta Ta O O O O Ta Ta O O O O Mg Mg O O O O Ta Ta O O O O Ta Ta O O O O Mg Mg O O O O Ta Ta O O O O Ta Ta O O O Mg O", "substrate_atoms": 72, "positions_from_the_learned_potential_A": [[-3.55, 6.99, 7.26], [3.45, 3.49, 6.67], [-3.49, 10.48, 9.13], [1.78, 5.22, 9.2], [-1.77, 8.74, 9.14], [-5.21, 8.75, 9.2], [5.21, 5.22, 9.14], [-3.45, 10.48, 11.57], [0.01, 3.49, 11.62], [-3.49, 6.99, 11.71], [6.98, 6.99, 11.68], [0.0, 0.0, 14.13], [-1.72, 8.71, 14.13], [1.72, 5.26, 14.13], [5.26, 5.26, 14.13], [1.72, 1.72, 14.13], [0.0, 0.0, 16.56], [-3.49, 6.99, 16.6], [-0.0, 10.48, 16.6], [-3.49, 10.48, 16.63], [3.49, 3.49, 19.07], [1.77, 5.22, 19.07], [-1.77, 8.76, 19.07], [1.77, 1.77, 19.07], [5.22, 5.22, 19.07], [-3.45, 10.47, 21.5], [0.0, 3.49, 21.52], [-3.48, 7.03, 21.64], [0.0, 13.95, 21.56], [0.02, 0.02, 24.0], [-1.73, 8.68, 24.48], [1.71, 5.3, 23.95], [5.27, 5.29, 24.0], [1.73, 1.77, 23.89], [-0.04, 6.4, 26.6], [-0.01, 3.34, 25.95], [3.43, 6.99, 7.26], [3.45, 10.47, 6.67], [-3.49, 3.49, 9.13], [-5.21, 5.22, 9.2], [5.21, 8.74, 9.14], [1.77, 8.75, 9.2], [-1.77, 5.22, 9.14], [-3.45, 3.5, 11.57], [0.01, 10.48, 11.62], [3.5, 6.99, 11.71], [-0.01, 6.99, 11.68], [0.0, 6.99, 14.13], [5.26, 8.71, 14.13], [-5.26, 5.26, 14.13], [-1.72, 5.26, 14.13], [1.72, 8.71, 14.13], [0.0, 6.99, 16.56], [3.49, 6.99, 16.6], [-0.0, 3.49, 16.6], [-3.49, 3.49, 16.63], [3.49, 10.48, 19.07], [1.77, 12.2, 19.07], [-1.77, 1.77, 19.07], [1.77, 8.76, 19.07], [-1.77, 5.22, 19.07], [3.45, 10.46, 21.51], [0.01, 10.6, 21.57], [3.48, 7.03, 21.65], [0.0, 7.34, 21.72], [-0.01, 7.03, 24.14], [-1.73, 1.74, 23.92], [1.71, 12.25, 24.01], [-1.69, 5.29, 23.86], [1.68, 8.71, 24.46], [0.09, 0.15, 26.44], [-0.14, 10.87, 26.31], [0.42, 11.43, 49.33], [-2.23, 2.68, 48.86], [-2.03, 4.62, 49.08], [-4.27, 5.33, 47.76], [-1.33, 9.39, 48.02], [3.09, 7.52, 47.77], [-2.23, 5.78, 47.67], [-0.5, 6.44, 47.54], [3.25, 9.53, 47.5], [0.9, 10.39, 46.57], [-3.01, 7.44, 46.8], [0.98, 5.83, 46.42], [2.76, 10.97, 46.33], [-2.31, 4.57, 46.22], [1.64, 7.66, 46.29], [-4.93, 5.45, 45.13], [-1.09, 8.53, 45.16], [-0.78, 3.9, 44.98], [0.92, 9.06, 44.99], [-0.26, 5.87, 44.87], [2.85, 9.75, 44.81], [-2.83, 6.64, 43.76], [0.16, 10.64, 43.75], [4.32, 8.96, 43.65], [-1.0, 7.32, 43.63], [0.9, 7.78, 43.4], [-2.2, 3.89, 43.41], [-4.7, 4.89, 42.44], [-1.59, 8.78, 42.43], [2.36, 7.2, 42.19], [-2.79, 5.35, 42.21], [-0.96, 6.01, 42.1], [3.03, 9.02, 42.1], [-3.49, 6.84, 40.99], [0.36, 9.97, 40.99], [0.58, 5.31, 40.84], [2.32, 10.55, 40.84], [1.15, 7.28, 40.69], [-2.7, 4.15, 40.69], [-1.38, 8.11, 39.58], [1.61, 12.09, 39.58], [-1.21, 3.43, 39.48], [0.45, 8.78, 39.46], [2.36, 9.23, 39.23], [-0.75, 5.34, 39.24], [-3.24, 6.35, 38.28], [-0.14, 10.24, 38.27], [3.82, 8.65, 38.02], [-1.34, 6.8, 38.05], [0.5, 7.47, 37.93], [-2.5, 3.49, 37.93], [-2.04, 8.3, 36.82], [1.81, 11.43, 36.82], [2.03, 6.77, 36.67], [-3.21, 5.02, 36.67], [2.61, 8.74, 36.52], [-1.25, 5.6, 36.52], [0.07, 9.57, 35.41], [-3.92, 6.56, 35.41], [0.24, 4.89, 35.32], [1.91, 10.23, 35.29], [-3.18, 3.7, 35.07], [0.71, 6.8, 35.07], [-1.79, 7.8, 34.11], [1.32, 11.69, 34.1], [-1.72, 3.1, 33.82], [0.1, 8.27, 33.9], [1.93, 8.94, 33.75], [-1.03, 4.92, 33.73], [-0.67, 9.75, 32.74], [-3.76, 5.84, 32.63], [3.5, 8.17, 32.52], [-1.79, 6.38, 32.53], [-2.95, 3.18, 32.33], [0.16, 7.06, 32.37], [1.39, 10.98, 31.19], [-2.53, 7.9, 31.32], [1.6, 6.35, 31.18], [-3.7, 4.62, 31.04], [-1.83, 5.11, 30.72], [2.19, 8.18, 30.88], [-0.47, 9.21, 30.1], [-4.33, 6.09, 29.95], [-0.16, 4.35, 29.84], [1.51, 9.56, 29.78], [3.18, 10.42, 29.5], [0.28, 6.36, 29.71], [-2.57, 7.7, 28.42], [-0.58, 7.81, 28.52], [0.99, 9.07, 28.1], [3.92, 7.94, 49.33], [-5.73, 6.18, 48.86], [-5.52, 8.11, 49.08], [-0.78, 1.84, 47.76], [2.16, 5.9, 48.02], [-0.41, 11.01, 47.77], [1.26, 2.29, 47.67], [-3.99, 9.93, 47.54], [-0.25, 13.02, 47.5], [4.39, 6.9, 46.57], [0.48, 3.95, 46.8], [-2.51, 9.32, 46.42], [6.26, 7.48, 46.33], [-5.8, 8.06, 46.22], [-1.85, 11.16, 46.29], [-1.44, 1.95, 45.13], [2.41, 5.04, 45.16], [-4.27, 7.39, 44.98], [4.41, 5.57, 44.99], [-3.75, 9.36, 44.87], [-0.64, 13.24, 44.81], [0.67, 3.14, 43.76], [3.65, 7.15, 43.75], [0.83, 12.46, 43.65], [2.49, 3.83, 43.63], [-2.59, 11.27, 43.4], [-5.69, 7.38, 43.41], [-1.2, 1.4, 42.44], [1.9, 5.29, 42.43], [-1.13, 10.69, 42.19], [0.7, 1.85, 42.21], [-4.45, 9.51, 42.1], [-0.46, 12.51, 42.1], [-0.0, 3.35, 40.99], [3.85, 6.48, 40.99], [-2.92, 8.8, 40.84], [5.81, 7.06, 40.84], [-2.34, 10.77, 40.69], [-6.2, 7.64, 40.69], [2.11, 4.62, 39.58], [5.1, 8.6, 39.58], [-4.71, 6.93, 39.48], [3.94, 5.28, 39.46], [-1.14, 12.72, 39.23], [-4.24, 8.84, 39.24], [0.25, 2.86, 38.28], [3.36, 6.74, 38.27], [0.32, 12.14, 38.02], [2.16, 3.31, 38.05], [-3.0, 10.96, 37.93], [-5.99, 6.98, 37.93], [1.45, 4.8, 36.82], [5.31, 7.94, 36.82], [-1.46, 10.26, 36.67], [0.28, 1.53, 36.67], [-0.89, 12.23, 36.52], [-4.74, 9.1, 36.52], [3.57, 6.07, 35.41], [-0.43, 3.06, 35.41], [-3.25, 8.38, 35.32], [5.4, 6.74, 35.29], [-6.67, 7.19, 35.07], [-2.78, 10.29, 35.07], [1.71, 4.31, 34.11], [4.81, 8.2, 34.1], [-5.2, 6.59, 33.82], [3.59, 4.77, 33.91], [5.42, 5.45, 33.75], [-4.52, 8.42, 33.74], [2.82, 6.24, 32.68], [-0.27, 2.36, 32.62], [-0.01, 11.68, 32.54], [1.7, 2.88, 32.53], [-6.44, 6.69, 32.33], [-3.35, 10.53, 32.41], [4.9, 7.43, 31.22], [1.04, 4.42, 31.28], [-1.9, 9.78, 31.23], [-0.27, 1.13, 31.05], [1.6, 1.63, 30.67], [-1.31, 11.66, 30.95], [3.05, 5.84, 29.96], [-0.89, 2.63, 29.97], [-3.71, 7.86, 29.83], [5.05, 5.96, 29.75], [6.65, 6.92, 29.48], [-3.24, 9.89, 29.79], [0.99, 4.02, 28.42], [2.92, 4.3, 28.65], [4.72, 5.06, 28.19]], "relaxed_positions_A": [[-3.55, 6.99, 7.26], [3.45, 3.49, 6.67], [-3.49, 10.48, 9.13], [1.78, 5.22, 9.2], [-1.77, 8.74, 9.14], [-5.21, 8.75, 9.2], [5.21, 5.22, 9.14], [-3.45, 10.48, 11.57], [0.01, 3.49, 11.62], [-3.49, 6.99, 11.71], [6.98, 6.99, 11.68], [0.0, 0.0, 14.13], [-1.72, 8.71, 14.13], [1.72, 5.26, 14.13], [5.26, 5.26, 14.13], [1.72, 1.72, 14.13], [0.0, 0.0, 16.56], [-3.49, 6.99, 16.6], [0.0, 10.48, 16.6], [-3.49, 10.48, 16.63], [3.49, 3.49, 19.07], [1.77, 5.22, 19.07], [-1.77, 8.76, 19.07], [1.77, 1.77, 19.07], [5.22, 5.22, 19.07], [-3.44, 10.47, 21.51], [-0.01, 3.47, 21.47], [-3.51, 7.01, 21.57], [-0.01, 13.94, 21.55], [0.0, 0.04, 23.99], [-1.75, 8.69, 24.56], [1.67, 5.31, 23.87], [5.26, 5.31, 24.02], [1.72, 1.77, 23.86], [-0.03, 6.38, 26.59], [-0.03, 3.37, 25.88], [3.43, 6.99, 7.26], [3.45, 10.47, 6.67], [-3.49, 3.49, 9.13], [-5.21, 5.22, 9.2], [5.21, 8.74, 9.14], [1.77, 8.75, 9.2], [-1.77, 5.22, 9.14], [-3.45, 3.5, 11.57], [0.01, 10.48, 11.62], [3.5, 6.99, 11.71], [-0.01, 6.99, 11.68], [0.0, 6.99, 14.13], [5.26, 8.71, 14.13], [-5.26, 5.26, 14.13], [-1.72, 5.26, 14.13], [1.72, 8.71, 14.13], [0.0, 6.99, 16.56], [3.49, 6.99, 16.6], [0.0, 3.49, 16.6], [-3.49, 3.49, 16.63], [3.49, 10.48, 19.07], [1.77, 12.2, 19.07], [-1.77, 1.77, 19.07], [1.77, 8.76, 19.07], [-1.77, 5.22, 19.07], [3.44, 10.46, 21.51], [0.0, 10.64, 21.51], [3.48, 7.02, 21.59], [-0.05, 7.42, 21.73], [-0.03, 7.05, 24.13], [-1.73, 1.75, 23.88], [1.7, 12.27, 24.01], [-1.72, 5.31, 23.83], [1.67, 8.7, 24.48], [0.06, 0.19, 26.44], [-0.08, 10.89, 26.26], [0.42, 11.41, 49.33], [-2.24, 2.66, 48.86], [-2.03, 4.6, 49.08], [-4.28, 5.31, 47.77], [-1.34, 9.37, 48.03], [3.08, 7.5, 47.77], [-2.24, 5.76, 47.68], [-0.5, 6.42, 47.54], [3.24, 9.51, 47.51], [0.9, 10.37, 46.57], [-3.01, 7.42, 46.8], [0.98, 5.81, 46.43], [2.76, 10.95, 46.34], [-2.31, 4.55, 46.23], [1.64, 7.64, 46.29], [-4.94, 5.43, 45.14], [-1.09, 8.51, 45.16], [-0.78, 3.88, 44.99], [0.91, 9.04, 44.99], [-0.26, 5.85, 44.87], [2.85, 9.73, 44.81], [-2.83, 6.62, 43.76], [0.15, 10.62, 43.76], [4.32, 8.94, 43.66], [-1.01, 7.3, 43.63], [0.9, 7.76, 43.41], [-2.2, 3.87, 43.41], [-4.7, 4.87, 42.45], [-1.6, 8.76, 42.44], [2.36, 7.18, 42.19], [-2.79, 5.33, 42.22], [-0.96, 5.99, 42.11], [3.03, 9.0, 42.1], [-3.5, 6.82, 40.99], [0.36, 9.95, 40.99], [0.57, 5.29, 40.84], [2.32, 10.53, 40.84], [1.15, 7.26, 40.69], [-2.71, 4.13, 40.69], [-1.38, 8.09, 39.58], [1.61, 12.07, 39.59], [-1.22, 3.41, 39.49], [0.45, 8.76, 39.47], [2.35, 9.21, 39.24], [-0.75, 5.32, 39.24], [-3.24, 6.33, 38.28], [-0.14, 10.22, 38.27], [3.81, 8.63, 38.03], [-1.34, 6.78, 38.05], [0.49, 7.45, 37.94], [-2.5, 3.47, 37.93], [-2.04, 8.28, 36.82], [1.81, 11.41, 36.82], [2.03, 6.75, 36.68], [-3.21, 5.0, 36.68], [2.6, 8.72, 36.52], [-1.25, 5.58, 36.53], [0.07, 9.55, 35.41], [-3.93, 6.54, 35.42], [0.24, 4.87, 35.32], [1.9, 10.21, 35.3], [-3.18, 3.68, 35.07], [0.71, 6.78, 35.08], [-1.79, 7.78, 34.11], [1.31, 11.67, 34.1], [-1.72, 3.08, 33.83], [0.1, 8.25, 33.9], [1.93, 8.92, 33.75], [-1.03, 4.91, 33.74], [-0.66, 9.73, 32.74], [-3.76, 5.83, 32.64], [3.49, 8.16, 32.52], [-1.79, 6.37, 32.53], [-2.95, 3.17, 32.34], [0.16, 7.03, 32.37], [1.39, 10.98, 31.18], [-2.54, 7.88, 31.3], [1.61, 6.33, 31.17], [-3.68, 4.61, 31.04], [-1.82, 5.1, 30.74], [2.18, 8.17, 30.87], [-0.46, 9.18, 30.1], [-4.31, 6.08, 29.96], [-0.15, 4.35, 29.8], [1.52, 9.56, 29.78], [3.21, 10.38, 29.52], [0.28, 6.34, 29.7], [-2.55, 7.69, 28.42], [-0.57, 7.81, 28.49], [1.0, 9.1, 28.09], [3.91, 7.92, 49.33], [-5.73, 6.16, 48.86], [-5.53, 8.09, 49.08], [-0.78, 1.82, 47.77], [2.16, 5.88, 48.03], [-0.41, 10.99, 47.77], [1.26, 2.27, 47.68], [-3.99, 9.91, 47.54], [-0.25, 13.0, 47.51], [4.39, 6.88, 46.57], [0.48, 3.93, 46.8], [-2.51, 9.3, 46.43], [6.25, 7.46, 46.34], [-5.81, 8.04, 46.23], [-1.86, 11.14, 46.29], [-1.44, 1.93, 45.14], [2.4, 5.02, 45.16], [-4.28, 7.37, 44.99], [4.41, 5.55, 44.99], [-3.75, 9.34, 44.87], [-0.65, 13.22, 44.81], [0.66, 3.12, 43.76], [3.64, 7.13, 43.76], [0.82, 12.44, 43.66], [2.49, 3.81, 43.63], [-2.6, 11.25, 43.41], [-5.7, 7.36, 43.41], [-1.21, 1.38, 42.45], [1.9, 5.27, 42.44], [-1.14, 10.67, 42.19], [0.7, 1.83, 42.22], [-4.46, 9.48, 42.11], [-0.46, 12.49, 42.1], [-0.0, 3.33, 40.99], [3.85, 6.46, 40.99], [-2.92, 8.78, 40.84], [5.81, 7.04, 40.84], [-2.34, 10.75, 40.69], [-6.2, 7.62, 40.69], [2.11, 4.6, 39.58], [5.1, 8.58, 39.59], [-4.71, 6.91, 39.49], [3.94, 5.26, 39.47], [-1.14, 12.7, 39.24], [-4.24, 8.81, 39.24], [0.25, 2.84, 38.28], [3.35, 6.72, 38.27], [0.32, 12.12, 38.03], [2.15, 3.29, 38.05], [-3.0, 10.94, 37.94], [-6.0, 6.96, 37.93], [1.45, 4.78, 36.82], [5.3, 7.92, 36.82], [-1.46, 10.24, 36.68], [0.28, 1.51, 36.68], [-0.89, 12.21, 36.52], [-4.75, 9.08, 36.53], [3.56, 6.05, 35.41], [-0.43, 3.04, 35.42], [-3.25, 8.36, 35.32], [5.4, 6.72, 35.3], [-6.67, 7.17, 35.07], [-2.79, 10.27, 35.08], [1.7, 4.29, 34.11], [4.81, 8.18, 34.1], [-5.21, 6.57, 33.82], [3.59, 4.75, 33.9], [5.41, 5.43, 33.75], [-4.53, 8.4, 33.74], [2.83, 6.21, 32.67], [-0.27, 2.36, 32.63], [-0.02, 11.67, 32.53], [1.7, 2.87, 32.52], [-6.44, 6.68, 32.33], [-3.35, 10.51, 32.41], [4.91, 7.43, 31.22], [1.04, 4.4, 31.26], [-1.9, 9.76, 31.22], [-0.26, 1.12, 31.05], [1.62, 1.62, 30.7], [-1.33, 11.64, 30.93], [3.05, 5.84, 29.94], [-0.87, 2.62, 29.97], [-3.71, 7.85, 29.81], [5.06, 5.96, 29.74], [6.69, 6.89, 29.5], [-3.24, 9.87, 29.79], [1.01, 4.0, 28.41], [2.94, 4.29, 28.63], [4.75, 5.05, 28.19]], "largest_force_eV_per_A": 0.041}, "notes_on_the_results": {"warnings": ["K₂SnCl₆'s bare levels, and so the dipole, are those of its partly filled plane, and may be far from a real surface's. So may the line-up, where the crystals hardly bond.", "MgTa₂O₆'s bare levels, and so the dipole, are those of its partly filled plane, and may be far from a real surface's. So may the line-up, where the crystals hardly bond."]}, "run_times": ["structure search with the learned potential PET-MAD and D3 (252 atoms): 722 s on 16 vCPUs (AMD EPYC).", "r²SCAN+rVV10 potentials and edges of a bulk crystal in our DFT code, 2 runs (9 to 18 atoms): 5 to 7 s each on 16 vCPUs (AMD EPYC).", "HSE06 band edges of a bulk crystal in our DFT code, 2 runs (9 to 18 atoms): 8 to 15 s each on 16 vCPUs (AMD EPYC, Intel Xeon).", "r²SCAN+rVV10 relaxation of a slab in our DFT code, 3 runs (72 to 252 atoms): 40 to 550 s each on 16 vCPUs (AMD EPYC).", "r²SCAN+rVV10 single point of a slab in our DFT code, 3 runs (72 to 252 atoms): 20 to 175 s each on 16 vCPUs (AMD EPYC)."]}